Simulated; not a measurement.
{"series": "Pairs of Ti on a site of Hf with a defect on a site of O in polar Hf0.5Zr0.5O2 with its cations ordered, at the charge -1", "what_changes": "the partner", "about": "These values are gathered from the members' own records, and the series may have further members that aren't given here. A pair of members is compared in the methods that have both. The methods disagree on it if two put it in opposite orders, each by more than any stated margin, and it's otherwise too close to tell if one is within that margin. Signs are counted likewise. A percentage is null where the mean size is within the margin. Agreement between methods doesn't show that they're right.", "quantities": [{"quantity": "the relaxation volume with the Fermi level tied to the valence band's edge, in Å³", "methods_and_checks": ["Plane-wave PAW DFT, from supercells' stresses, with each method on its own lattice. Against measurements, and as a share of their mean size, HSE06 missed the volumes of 12 dopants in Si, Ge, GaAs and diamond by 20% on average, the pressure shifts of 16 levels in Si, Ge, GaAs and InP by 19%, and the traceless dipoles of 6 defects in Si and diamond by 26%, with every clear sign right. Most of those levels' shifts are largely the band's own. No other host was checked, and so no oxide or nitride."], "members": [{"member": "F on a site of O", "HSE06": 2.5, "DD-r²SCAN": 2.8, "r²SCAN": 1.9}, {"member": "N on a site of O", "HSE06": -1.2, "DD-r²SCAN": -1.2, "r²SCAN": -1.1}], "agreement": {"margin": 0.7, "all methods": {"on_each_member's_sign": {"agree": 2, "disagree": 0}, "on_each_pair's_order": {"agree": 1, "disagree": 0}}, "DD-r²SCAN against HSE06": {"on_each_member's_sign": {"agree": 2, "disagree": 0}, "on_each_pair's_order": {"agree": 1, "disagree": 0}, "mean_difference": 0.15, "mean_absolute_difference_as_percent_of_the_mean_size": 8.1, "mean_absolute_difference_in_changes_between_members_as_percent_of_their_mean_size": 8.1}, "r²SCAN against HSE06": {"on_each_member's_sign": {"agree": 2, "disagree": 0}, "on_each_pair's_order": {"agree": 1, "disagree": 0}, "mean_difference": -0.25, "mean_absolute_difference_as_percent_of_the_mean_size": 18.9, "mean_absolute_difference_in_changes_between_members_as_percent_of_their_mean_size": 18.9}}}]}